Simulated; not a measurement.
{"material": "Fm-3m ThN(111) on P2₁2₁2₁ As₂O₅(101)", "family": "metals on semiconductors and insulators", "design": {"substrate": "As2O5", "film": "ThN", "fit": 1}, "method": "One abrupt interface between two stoichiometric slabs in vacuum, at 0 K, with the film strained to the substrate. Indices are on the axes of each space group's standard setting. Each crystal was relaxed beforehand in r²SCAN+rVV10 in VASP. The learned potential PET-MAD ranked its faces and endings, and with D3 chose the arrangement, and but for magnetic metals and some other magnets set the film's thinning and inner displacements and each slab's far face, which DFT holds as they are. r²SCAN+rVV10 in our DFT code (PAW, 480 eV, dipole correction) relaxed up to 6 Å on each side of the interface, and the same atoms of each slab alone, for up to three pairs of endings. The values are those of the pair with the highest work of separation less the cost of its two cuts, which is the potential's less what the bare slabs gain in DFT. Band edges are those of the unstrained bulk crystals in HSE06, plus any spin–orbit shift from r²SCAN in VASP, lined up by the atoms' potentials in each slab's middle, and followed to the interface along any field there.", "check_against_measurements": {"summary": "The barriers were compared with published measurements on 249 pairs, whatever face was measured and with a pair's two barriers related by its measured gap, and were 0.45 eV off for electrons and 0.53 for holes (root mean square), with the largest misses on wide gaps. Their differences between two substrates under one metal beat predicting none, though for electrons only narrowly without the gaps of over 5 eV, but those between two metals on one substrate didn't: they were 0.44 eV off against 0.38, though 70% of those measured at 0.2 eV or more had the right sign. The works were compared with those of 62 pairs, mostly from liquid drops on ceramics or glass and then raised by 28% (the median by which the solid metals' calculated surface energies exceed their liquids' measured surface tensions), and were 0.76 J/m² too high on average, most of all on nitrides, SiC and diamond, and their differences were worse than predicting none (1.04 against 0.54 J/m²). The dipole is unchecked. Where two metals' barriers were calculated to differ by 0.65 eV or more, the measured difference was typically a third of that, so a ranking of metals is the calculation's, and may not hold in real contacts. The 25 electron barriers that were calculated at 0.6 eV or less, with 1.5 eV or more for holes, were 0.5 eV too low on average. About a fifth of the library was added after this comparison: most of its magnets, ordered alloys and semimetals, every crystal of over 24 atoms, and those with Pr, Nd or a noble gas. Eleven electron barriers with those metals, seven of them Cr's, were then 0.77 eV off, or 0.43 without Cr on BN, which was 2.2 eV too low. Three more were stopped unfinished.", "properties": {"electron barrier": {"bar": "missed, with an error in a change of substrate of 0.63 eV, against a bar of 0.40 and 1.31 for predicting no change", "least_change_taken_as_resolved": "0.65 eV"}, "hole barrier": {"bar": "missed, with an error in a change of substrate of 0.80 eV, against a bar of 0.40 and 1.71 for predicting no change", "least_change_taken_as_resolved": "0.8 eV"}}, "failed": {"a barrier's change between two metals on one substrate": "an error of 0.44 eV, against a bar of 0.40 and 0.38 for predicting no change", "work of separation": "an error in a change of 1.04 J/m², against a bar of 0.45 and 0.54 for predicting no change"}}, "known_limit": "Against measurements of liquid metals on crystals with a gap, this method's works of separation did worse than predicting no change. They are those of ideal, clean faces, and can be many times the measured ones, above all on diamond, SiC and nitrides.", "warnings": ["Only those faces of As₂O₅ that have small cells were tried, so it may have one of lower energy.", "Nothing tests how far the two crystals would react in time, or whether this interface could be grown. Other faces, endings or oxygen contents can give very different values."], "caution": "Some of these results are doubtful; see the notes after them.", "substrate": {"formula": "As2O5", "space_group": "P2_12_12_1", "lattice_lengths_A": [4.635, 8.477, 8.655], "face": "(101)", "cells_in_the_ending": 1, "outer_planes_before_relaxing": "As, O₃ at 0.6 Å, AsO₄ at 1.2 Å, AsO₂ at 1.5 Å (the cut goes through a plane of As₂, and leaves it partly filled, with As)", "on_the_relaxed_bare_face": "each element's outermost atom lies at a depth of 0.0 Å for As and 0.3 Å for O", "hse06_gap_eV": 3.79, "r2scan_rvv10_gap_without_spin_orbit_coupling_eV": 2.52, "spin_orbit_coupling_included": true, "bare_ionisation_energy_eV": 9.2, "bare_electron_affinity_eV": 5.41}, "film": {"formula": "ThN", "space_group": "Fm-3m", "lattice_lengths_A": [5.16, 5.16, 5.16], "face": "(111)", "cells_in_the_ending": 1, "outer_planes_before_relaxing": "Th, N at 1.5 Å, Th at 3.0 Å", "on_the_relaxed_bare_face": "each element's outermost atom lies at a depth of 0.0 Å for Th and 1.4 Å for N", "note": "The lattice lengths are the unstrained crystal's, and the bare levels the strained film's.", "bare_work_function_eV": 3.72}, "fit": "14 cells of ThN(111) on 2 of As₂O₅(101), with [2-31] along [10-1], in 166.5 Å² and 392 atoms; the film is strained by +1.7% and +1.4% in the plane and −1.5% along its normal", "values": {"electron_barrier_eV": -0.14, "hole_barrier_eV": 3.93, "work_of_separation_J_per_m2": 8.62, "shortest_distance_across_A": 2.14, "interface_dipole_eV": -1.55}, "standard_errors": {"electron_barrier_eV": 0.2, "hole_barrier_eV": 0.2, "interface_dipole_eV": 0.2}, "definitions": {"electron_barrier_eV": "The substrate's conduction edge less the Fermi level.", "hole_barrier_eV": "The Fermi level less the substrate's valence edge.", "work_of_separation_J_per_m2": "The energy to part the interface into two relaxed slabs, with the film still strained.", "shortest_distance_across_A": "The shortest distance between an atom of the substrate and one of the film.", "interface_dipole_eV": "How far joining raises the film's levels against the substrate's, from where a common vacuum level puts them.", "standard_errors": "Rough allowances for tied endings, a field in a slab, charge in r²SCAN's bands or a semimetal's gap on the k-mesh. They aren't statistical, and leave out the method's own error."}, "search": ["the learned potential PET-MAD, with D3's dispersion, relaxed 64 placings of 2 pairs of endings, and has a work of separation of 7.15 J/m² for this one", "As₂O₅ ends, before relaxing and in one cell of its face, in As, O₃ at 0.6 Å, AsO₄ at 1.2 Å, AsO₂ at 1.5 Å (the cut goes through a plane of As₂, and leaves it partly filled, with As)", "ThN ends, before relaxing and in one cell of its face, in Th, N at 1.5 Å, Th at 3.0 Å"], "other_endings": [], "bonding": "shortest distance across 2.14 Å (Th–O, the film's atom first); contacts within 1.17 times their covalent radii and 0.7 Å of both atoms' shortest: Th–O 36.0 per nm² at 2.14–2.92 Å", "structure": {"cell_A": [[0.0, 9.818, 0.0], [-16.954, 0.0, 0.0], [0.0, 0.0, 44.8]], "symbols": "As O O O O O As O O O O As O As As O As O O O O As O O O O O As As O O O O O As O O O O As O As As O As O O O O As O O O O O As As O O O O O As O O O O As O As As O As O O O O As O O O O O As As O O O O O As O O O O As O As As O As O O O O As O O O O O As As O O O O O As O O O O As O As As O As O O O O As O O O O O As As O O O O O As O O O O As O As As O As O O O O As O O O O O As As O O O O O As O O O O As O As As O As O O O O As O O O O O As As O O O O O As O O O O As O As As O As O O O O As O O O O O As As O O O O O As O O O O As O As As O As O O O O As O O O O O As As O O O O O As O O O O As O As As O As O O O O As O O O O O As N Th N Th N Th N Th N Th N Th N Th N Th N Th N Th N Th N Th N Th N Th N Th N Th N Th N Th N Th N Th N Th N Th N Th N Th N Th N Th N Th N Th N Th N Th N Th N Th N Th N Th N Th N Th N Th N Th N Th N Th N Th N Th N Th N Th N Th N Th N Th N Th N Th N Th N Th N Th N Th N Th N Th N Th", "substrate_atoms": 280, "positions_from_the_learned_potential_A": [[-7.07, 9.42, 6.61], [-6.66, 1.32, 6.93], [-3.2, 8.39, 6.95], [-0.84, 3.14, 7.03], [-4.24, 0.94, 7.7], [-0.03, 9.27, 7.69], [-5.54, 2.11, 8.04], [-5.95, 8.62, 7.74], [-6.58, 3.56, 7.95], [-2.08, 6.06, 8.01], [-3.52, 5.98, 8.12], [-4.25, 9.03, 7.98], [-4.14, 3.25, 8.07], [-8.32, 3.44, 8.24], [-3.87, 4.56, 9.13], [-8.42, 4.98, 9.03], [-0.25, 8.95, 9.35], [-8.37, 2.15, 9.42], [-5.76, 1.59, 9.66], [-2.38, 4.34, 9.86], [-1.86, 9.4, 9.59], [-1.33, 5.91, 9.71], [-4.3, 8.7, 9.67], [-0.08, 7.29, 9.68], [-5.17, 4.87, 10.14], [-7.53, 9.67, 10.29], [-2.63, 6.9, 10.46], [-7.23, 1.68, 10.72], [-2.94, 8.61, 10.88], [-6.94, 3.38, 11.26], [-3.35, 0.58, 11.3], [-0.87, 5.35, 11.38], [-4.28, 2.95, 11.7], [-0.22, 1.6, 11.79], [-5.53, 4.28, 11.92], [-6.17, 0.93, 12.03], [-6.58, 5.79, 11.98], [-1.56, 8.71, 12.04], [-4.21, 8.07, 12.1], [-4.52, 1.35, 12.23], [-4.06, 5.24, 12.46], [-8.2, 5.74, 12.5], [-3.96, 6.77, 13.18], [-8.29, 7.27, 13.22], [-0.28, 1.34, 13.46], [-8.44, 4.42, 13.55], [-5.79, 3.81, 13.64], [-2.33, 6.72, 13.68], [-1.91, 1.79, 13.69], [-1.29, 8.24, 13.76], [-4.42, 1.1, 13.89], [-0.04, 9.55, 13.98], [-5.16, 7.1, 14.31], [-7.55, 2.1, 14.36], [-2.68, 9.14, 14.43], [-7.19, 3.87, 14.77], [-2.95, 1.02, 15.0], [-6.92, 5.55, 15.33], [-3.31, 2.78, 15.41], [-0.92, 7.6, 15.46], [-4.28, 5.15, 15.79], [-0.18, 3.78, 15.87], [-5.53, 6.46, 16.0], [-6.15, 3.09, 16.07], [-6.56, 7.98, 16.09], [-1.56, 1.07, 16.13], [-4.2, 0.47, 16.22], [-4.52, 3.54, 16.31], [-4.06, 7.43, 16.55], [-8.2, 7.93, 16.59], [-3.96, 8.96, 17.27], [-8.29, 9.46, 17.3], [-0.28, 3.53, 17.54], [-8.44, 6.6, 17.64], [-5.79, 6.0, 17.73], [-2.33, 8.91, 17.77], [-1.91, 3.98, 17.78], [-1.29, 0.61, 17.85], [-4.42, 3.29, 17.98], [-0.04, 1.92, 18.06], [-5.16, 9.29, 18.39], [-7.55, 4.29, 18.44], [-2.68, 1.51, 18.52], [-7.19, 6.05, 18.85], [-2.95, 3.2, 19.09], [-6.92, 7.74, 19.42], [-3.31, 4.97, 19.5], [-0.92, 9.79, 19.55], [-4.28, 7.33, 19.88], [-0.18, 5.97, 19.96], [-5.53, 8.65, 20.09], [-6.15, 5.28, 20.16], [-6.56, 0.35, 20.17], [-1.56, 3.26, 20.21], [-4.2, 2.65, 20.3], [-4.52, 5.72, 20.4], [-4.06, 9.62, 20.64], [-8.2, 0.3, 20.67], [-3.96, 1.33, 21.35], [-8.29, 1.83, 21.39], [-0.38, 5.75, 21.61], [-8.42, 8.72, 21.69], [-5.74, 8.24, 21.88], [-2.45, 1.14, 22.0], [-1.97, 6.3, 21.92], [-1.32, 2.79, 22.04], [-4.57, 5.89, 22.13], [-16.86, 4.27, 22.14], [-5.21, 1.59, 22.51], [-7.67, 6.47, 22.65], [-3.07, 3.87, 22.59], [-7.13, 8.14, 22.87], [-3.13, 5.44, 23.12], [-7.23, 9.68, 23.62], [-3.35, 7.21, 24.12], [-0.37, 2.6, 24.94], [-4.74, 9.16, 25.66], [-0.67, 7.59, 25.07], [-5.61, 1.4, 24.23], [-6.23, 7.29, 24.35], [-6.55, 2.95, 24.25], [-1.72, 5.24, 24.27], [-4.31, 4.97, 24.66], [-4.73, 7.6, 25.12], [-4.03, 2.24, 25.11], [-8.11, 3.75, 24.22], [-4.14, 3.77, 25.81], [-8.7, 6.21, 26.44], [-16.17, 8.31, 25.76], [-8.17, 3.79, 27.55], [-4.76, 1.41, 27.76], [-2.88, 3.9, 27.06], [-0.08, 9.6, 26.7], [-1.61, 6.21, 25.66], [-4.63, 6.86, 26.71], [-0.13, 6.83, 27.93], [-5.43, 4.08, 26.94], [-7.31, 0.86, 27.52], [-2.68, 9.58, 27.4], [-1.68, 0.72, 26.06], [-15.55, 9.42, 6.61], [-15.14, 1.32, 6.93], [-11.68, 8.39, 6.95], [-9.32, 3.14, 7.03], [-12.72, 0.94, 7.7], [-8.51, 9.27, 7.69], [-14.01, 2.11, 8.04], [-14.43, 8.62, 7.74], [-15.06, 3.56, 7.95], [-10.56, 6.06, 8.01], [-11.99, 5.98, 8.12], [-12.73, 9.03, 7.98], [-12.61, 3.25, 8.07], [-16.8, 3.44, 8.24], [-12.35, 4.56, 9.13], [-16.89, 4.98, 9.03], [-8.73, 8.95, 9.35], [-16.85, 2.15, 9.42], [-14.23, 1.59, 9.66], [-10.85, 4.34, 9.86], [-10.34, 9.4, 9.59], [-9.81, 5.91, 9.71], [-12.78, 8.7, 9.67], [-8.56, 7.29, 9.68], [-13.65, 4.87, 10.14], [-16.01, 9.67, 10.29], [-11.11, 6.9, 10.46], [-15.7, 1.68, 10.72], [-11.42, 8.61, 10.88], [-15.41, 3.38, 11.26], [-11.83, 0.58, 11.3], [-9.35, 5.35, 11.38], [-12.76, 2.95, 11.7], [-8.7, 1.6, 11.79], [-14.01, 4.28, 11.92], [-14.65, 0.93, 12.03], [-15.05, 5.79, 11.98], [-10.04, 8.71, 12.04], [-12.69, 8.07, 12.1], [-13.0, 1.35, 12.23], [-12.53, 5.24, 12.46], [-16.67, 5.74, 12.5], [-12.44, 6.77, 13.18], [-16.77, 7.27, 13.22], [-8.76, 1.34, 13.46], [-16.92, 4.42, 13.55], [-14.27, 3.81, 13.64], [-10.8, 6.72, 13.68], [-10.39, 1.79, 13.69], [-9.77, 8.24, 13.76], [-12.9, 1.1, 13.89], [-8.52, 9.55, 13.98], [-13.64, 7.1, 14.31], [-16.03, 2.1, 14.36], [-11.16, 9.14, 14.43], [-15.66, 3.87, 14.77], [-11.42, 1.02, 15.0], [-15.4, 5.55, 15.33], [-11.79, 2.78, 15.41], [-9.4, 7.6, 15.46], [-12.75, 5.15, 15.79], [-8.66, 3.78, 15.87], [-14.01, 6.46, 16.0], [-14.63, 3.09, 16.07], [-15.04, 7.98, 16.09], [-10.03, 1.07, 16.13], [-12.68, 0.47, 16.22], [-13.0, 3.54, 16.31], [-12.53, 7.43, 16.55], [-16.67, 7.93, 16.59], [-12.44, 8.96, 17.27], [-16.77, 9.46, 17.3], [-8.76, 3.53, 17.54], [-16.92, 6.6, 17.64], [-14.27, 6.0, 17.73], [-10.8, 8.91, 17.77], [-10.39, 3.98, 17.78], [-9.77, 0.61, 17.85], [-12.9, 3.29, 17.98], [-8.52, 1.92, 18.06], [-13.64, 9.29, 18.39], [-16.03, 4.29, 18.44], [-11.16, 1.51, 18.52], [-15.66, 6.05, 18.85], [-11.42, 3.2, 19.09], [-15.4, 7.74, 19.42], [-11.79, 4.97, 19.5], [-9.4, 9.79, 19.55], [-12.75, 7.33, 19.88], [-8.66, 5.97, 19.96], [-14.01, 8.65, 20.09], [-14.63, 5.28, 20.16], [-15.04, 0.35, 20.17], [-10.03, 3.26, 20.21], [-12.68, 2.65, 20.3], [-13.0, 5.72, 20.4], [-12.53, 9.62, 20.64], [-16.67, 0.3, 20.67], [-12.44, 1.33, 21.35], [-16.77, 1.83, 21.39], [-8.82, 5.83, 21.58], [-16.87, 8.8, 21.79], [-14.19, 8.28, 21.91], [-10.87, 1.34, 22.02], [-10.44, 6.33, 21.78], [-9.78, 2.82, 21.94], [-12.92, 5.65, 22.11], [-8.5, 4.23, 22.15], [-13.76, 1.61, 22.4], [-16.25, 6.56, 22.78], [-11.13, 3.86, 22.61], [-15.6, 8.13, 22.84], [-11.43, 5.54, 23.13], [-16.02, 9.24, 24.16], [-11.66, 7.44, 23.7], [-9.21, 2.48, 23.67], [-12.82, 9.73, 24.13], [-8.98, 8.01, 24.47], [-13.95, 1.33, 24.14], [-14.39, 7.35, 24.24], [-14.96, 4.05, 24.65], [-9.95, 5.61, 24.15], [-12.46, 5.23, 24.57], [-12.91, 8.08, 24.65], [-12.68, 2.51, 24.6], [-16.38, 3.67, 25.56], [-13.27, 3.96, 25.42], [-0.08, 5.18, 26.14], [-8.47, 9.63, 25.2], [-15.94, 3.33, 27.27], [-13.81, 1.85, 27.37], [-11.44, 4.34, 27.44], [-9.76, 9.13, 26.67], [-9.92, 6.9, 25.39], [-12.7, 8.17, 26.36], [-7.21, 8.06, 27.91], [-13.53, 5.95, 27.76], [-14.63, 9.39, 28.27], [-10.99, 8.58, 28.88], [-10.5, 1.12, 26.15], [-12.98, 8.11, 38.19], [-15.0, 7.41, 37.47], [-14.6, 9.52, 35.61], [-12.99, 8.11, 34.4], [-15.0, 7.44, 32.94], [-14.63, 9.5, 31.38], [-13.16, 7.88, 30.25], [-15.04, 7.27, 28.71], [-10.56, 1.1, 38.19], [-12.58, 0.4, 37.47], [-12.18, 2.5, 35.61], [-10.56, 1.1, 34.4], [-12.55, 0.31, 32.84], [-12.18, 2.42, 31.4], [-10.51, 1.21, 30.09], [-12.53, 0.27, 28.12], [-11.77, 4.61, 38.19], [-13.79, 3.9, 37.47], [-13.39, 6.01, 35.61], [-11.78, 4.61, 34.4], [-13.76, 3.84, 32.96], [-13.41, 5.93, 31.52], [-11.83, 4.65, 30.15], [-13.65, 3.79, 28.51], [-6.93, 0.4, 38.19], [-8.95, 9.52, 37.47], [-8.55, 1.8, 35.61], [-6.93, 0.4, 34.4], [-8.96, 9.44, 32.88], [-8.52, 1.76, 31.51], [-6.79, 0.37, 30.2], [-8.81, 9.53, 28.66], [-8.14, 3.9, 38.19], [-10.16, 3.2, 37.47], [-9.76, 5.31, 35.61], [-8.14, 3.9, 34.4], [-10.17, 3.17, 32.94], [-9.75, 5.28, 31.4], [-8.14, 3.86, 30.28], [-10.01, 3.12, 28.54], [-9.35, 7.41, 38.19], [-11.37, 6.71, 37.47], [-10.97, 8.81, 35.61], [-9.35, 7.41, 34.4], [-11.4, 6.73, 32.88], [-11.02, 8.73, 31.28], [-9.07, 7.13, 30.04], [-11.43, 6.48, 28.2], [-3.29, 9.52, 38.19], [-5.32, 8.81, 37.47], [-4.92, 1.1, 35.61], [-3.3, 9.51, 34.4], [-5.34, 8.86, 32.93], [-4.89, 1.1, 31.46], [-3.37, 9.61, 30.09], [-5.26, 9.07, 28.11], [-4.5, 3.2, 38.19], [-6.53, 2.5, 37.47], [-6.13, 4.61, 35.61], [-4.51, 3.2, 34.4], [-6.54, 2.51, 32.95], [-6.11, 4.58, 31.47], [-4.42, 3.42, 29.97], [-6.49, 2.62, 28.54], [-5.72, 6.71, 38.19], [-7.74, 6.01, 37.47], [-7.34, 8.11, 35.61], [-5.72, 6.71, 34.4], [-7.74, 6.01, 32.93], [-7.24, 8.05, 31.41], [-5.67, 6.65, 30.01], [-7.69, 5.93, 28.42], [-16.61, 8.81, 38.19], [-1.68, 8.11, 37.47], [-1.28, 0.4, 35.61], [-16.62, 8.81, 34.4], [-1.69, 8.16, 32.97], [-1.26, 0.47, 31.49], [-16.72, 8.85, 30.11], [-1.66, 8.19, 28.75], [-0.87, 2.5, 38.19], [-2.89, 1.8, 37.47], [-2.49, 3.9, 35.61], [-0.88, 2.5, 34.4], [-2.9, 1.82, 32.99], [-2.5, 3.97, 31.48], [-0.76, 2.56, 29.9], [-2.8, 1.87, 28.62], [-2.08, 6.01, 38.19], [-4.11, 5.31, 37.47], [-3.71, 7.41, 35.61], [-2.09, 6.01, 34.4], [-4.11, 5.33, 32.94], [-3.73, 7.46, 31.45], [-2.17, 6.03, 29.97], [-4.14, 5.48, 28.56], [-14.19, 1.8, 38.19], [-16.22, 1.1, 37.47], [-15.82, 3.2, 35.61], [-14.2, 1.8, 34.4], [-16.15, 1.06, 32.93], [-15.85, 3.21, 31.48], [-14.29, 1.89, 30.15], [-16.09, 1.23, 28.45], [-15.4, 5.31, 38.19], [-0.47, 4.61, 37.47], [-0.07, 6.71, 35.61], [-15.41, 5.31, 34.4], [-0.46, 4.61, 33.0], [-0.15, 6.72, 31.57], [-15.48, 5.15, 29.94], [-0.54, 4.67, 28.63]], "relaxed_positions_A": [[-7.07, 9.42, 6.61], [-6.66, 1.32, 6.93], [-3.2, 8.39, 6.95], [-0.84, 3.14, 7.03], [-4.24, 0.94, 7.7], [-0.03, 9.27, 7.69], [-5.54, 2.11, 8.04], [-5.95, 8.62, 7.74], [-6.58, 3.56, 7.95], [-2.08, 6.06, 8.01], [-3.52, 5.98, 8.12], [-4.25, 9.03, 7.98], [-4.14, 3.25, 8.07], [-8.32, 3.44, 8.24], [-3.87, 4.56, 9.13], [-8.42, 4.98, 9.03], [-0.25, 8.95, 9.35], [-8.37, 2.15, 9.42], [-5.76, 1.59, 9.66], [-2.38, 4.34, 9.86], [-1.86, 9.4, 9.59], [-1.33, 5.91, 9.71], [-4.3, 8.7, 9.67], [-0.08, 7.29, 9.68], [-5.17, 4.87, 10.14], [-7.53, 9.67, 10.29], [-2.63, 6.9, 10.46], [-7.23, 1.68, 10.72], [-2.94, 8.61, 10.88], [-6.94, 3.38, 11.26], [-3.35, 0.58, 11.3], [-0.87, 5.35, 11.38], [-4.28, 2.95, 11.7], [-0.22, 1.6, 11.79], [-5.53, 4.28, 11.92], [-6.17, 0.93, 12.03], [-6.58, 5.79, 11.98], [-1.56, 8.71, 12.04], [-4.21, 8.07, 12.1], [-4.52, 1.35, 12.23], [-4.06, 5.24, 12.46], [-8.2, 5.74, 12.5], [-3.96, 6.77, 13.18], [-8.29, 7.27, 13.22], [-0.28, 1.34, 13.46], [-8.44, 4.42, 13.55], [-5.79, 3.81, 13.64], [-2.33, 6.72, 13.68], [-1.91, 1.79, 13.69], [-1.29, 8.24, 13.76], [-4.42, 1.1, 13.89], [-0.04, 9.55, 13.98], [-5.16, 7.1, 14.31], [-7.55, 2.1, 14.36], [-2.68, 9.14, 14.43], [-7.19, 3.87, 14.77], [-2.95, 1.02, 15.0], [-6.92, 5.55, 15.33], [-3.31, 2.78, 15.41], [-0.92, 7.6, 15.46], [-4.28, 5.15, 15.79], [-0.18, 3.78, 15.87], [-5.53, 6.46, 16.0], [-6.15, 3.09, 16.07], [-6.56, 7.98, 16.09], [-1.56, 1.07, 16.13], [-4.2, 0.47, 16.22], [-4.52, 3.54, 16.31], [-4.06, 7.43, 16.55], [-8.2, 7.93, 16.59], [-3.96, 8.96, 17.27], [-8.29, 9.46, 17.3], [-0.28, 3.53, 17.54], [-8.44, 6.6, 17.64], [-5.79, 6.0, 17.73], [-2.33, 8.91, 17.77], [-1.91, 3.98, 17.78], [-1.29, 0.61, 17.85], [-4.42, 3.29, 17.98], [-0.04, 1.92, 18.06], [-5.16, 9.29, 18.39], [-7.55, 4.29, 18.44], [-2.68, 1.51, 18.52], [-7.19, 6.05, 18.85], [-2.95, 3.2, 19.09], [-6.92, 7.74, 19.42], [-3.31, 4.97, 19.5], [-0.92, 9.79, 19.55], [-4.28, 7.33, 19.88], [-0.18, 5.97, 19.96], [-5.53, 8.65, 20.09], [-6.15, 5.28, 20.16], [-6.56, 0.35, 20.17], [-1.56, 3.26, 20.21], [-4.2, 2.65, 20.3], [-4.52, 5.72, 20.4], [-4.06, 9.62, 20.64], [-8.2, 0.3, 20.67], [-3.96, 1.33, 21.35], [-8.29, 1.83, 21.39], [-0.21, 5.66, 21.61], [-8.38, 8.84, 21.79], [-5.73, 8.16, 21.77], [-2.43, 1.23, 22.0], [-1.93, 5.91, 21.82], [-1.23, 2.82, 21.92], [-4.37, 5.3, 22.01], [-16.67, 4.15, 22.03], [-5.25, 1.59, 22.48], [-7.57, 6.39, 22.53], [-3.75, 4.28, 24.01], [-7.07, 8.08, 22.88], [-3.02, 5.66, 23.2], [-7.17, 10.31, 24.05], [-3.69, 7.22, 23.52], [0.17, 2.23, 25.14], [-4.62, 8.91, 25.39], [-1.07, 7.86, 26.29], [-5.68, 1.51, 24.29], [-5.89, 6.58, 25.1], [-6.68, 2.96, 24.55], [-1.6, 5.77, 24.33], [-4.6, 4.67, 26.71], [-4.27, 7.22, 25.24], [-4.38, 2.02, 27.65], [-8.47, 3.19, 24.91], [-3.51, 3.64, 25.72], [-8.73, 6.8, 26.68], [-16.42, 8.3, 26.01], [-7.76, 3.46, 27.52], [-4.64, 0.64, 29.71], [-2.19, 4.0, 28.36], [0.26, 9.92, 26.98], [-1.87, 5.5, 26.06], [-3.47, 7.48, 28.44], [0.38, 6.68, 28.35], [-6.02, 4.77, 28.96], [-6.73, 0.54, 27.75], [-2.41, 9.85, 27.72], [-1.26, 1.09, 26.44], [-15.55, 9.42, 6.61], [-15.14, 1.32, 6.93], [-11.68, 8.39, 6.95], [-9.32, 3.14, 7.03], [-12.72, 0.94, 7.7], [-8.51, 9.27, 7.69], [-14.01, 2.11, 8.04], [-14.43, 8.62, 7.74], [-15.06, 3.56, 7.95], [-10.56, 6.06, 8.01], [-11.99, 5.98, 8.12], [-12.73, 9.03, 7.98], [-12.61, 3.25, 8.07], [-16.8, 3.44, 8.24], [-12.35, 4.56, 9.13], [-16.89, 4.98, 9.03], [-8.73, 8.95, 9.35], [-16.85, 2.15, 9.42], [-14.23, 1.59, 9.66], [-10.85, 4.34, 9.86], [-10.34, 9.4, 9.59], [-9.81, 5.91, 9.71], [-12.78, 8.7, 9.67], [-8.56, 7.29, 9.68], [-13.65, 4.87, 10.14], [-16.01, 9.67, 10.29], [-11.11, 6.9, 10.46], [-15.7, 1.68, 10.72], [-11.42, 8.61, 10.88], [-15.41, 3.38, 11.26], [-11.83, 0.58, 11.3], [-9.35, 5.35, 11.38], [-12.76, 2.95, 11.7], [-8.7, 1.6, 11.79], [-14.01, 4.28, 11.92], [-14.65, 0.93, 12.03], [-15.05, 5.79, 11.98], [-10.04, 8.71, 12.04], [-12.69, 8.07, 12.1], [-13.0, 1.35, 12.23], [-12.53, 5.24, 12.46], [-16.67, 5.74, 12.5], [-12.44, 6.77, 13.18], [-16.77, 7.27, 13.22], [-8.76, 1.34, 13.46], [-16.92, 4.42, 13.55], [-14.27, 3.81, 13.64], [-10.8, 6.72, 13.68], [-10.39, 1.79, 13.69], [-9.77, 8.24, 13.76], [-12.9, 1.1, 13.89], [-8.52, 9.55, 13.98], [-13.64, 7.1, 14.31], [-16.03, 2.1, 14.36], [-11.16, 9.14, 14.43], [-15.66, 3.87, 14.77], [-11.42, 1.02, 15.0], [-15.4, 5.55, 15.33], [-11.79, 2.78, 15.41], [-9.4, 7.6, 15.46], [-12.75, 5.15, 15.79], [-8.66, 3.78, 15.87], [-14.01, 6.46, 16.0], [-14.63, 3.09, 16.07], [-15.04, 7.98, 16.09], [-10.03, 1.07, 16.13], [-12.68, 0.47, 16.22], [-13.0, 3.54, 16.31], [-12.53, 7.43, 16.55], [-16.67, 7.93, 16.59], [-12.44, 8.96, 17.27], [-16.77, 9.46, 17.3], [-8.76, 3.53, 17.54], [-16.92, 6.6, 17.64], [-14.27, 6.0, 17.73], [-10.8, 8.91, 17.77], [-10.39, 3.98, 17.78], [-9.77, 0.61, 17.85], [-12.9, 3.29, 17.98], [-8.52, 1.92, 18.06], [-13.64, 9.29, 18.39], [-16.03, 4.29, 18.44], [-11.16, 1.51, 18.52], [-15.66, 6.05, 18.85], [-11.42, 3.2, 19.09], [-15.4, 7.74, 19.42], [-11.79, 4.97, 19.5], [-9.4, 9.79, 19.55], [-12.75, 7.33, 19.88], [-8.66, 5.97, 19.96], [-14.01, 8.65, 20.09], [-14.63, 5.28, 20.16], [-15.04, 0.35, 20.17], [-10.03, 3.26, 20.21], [-12.68, 2.65, 20.3], [-13.0, 5.72, 20.4], [-12.53, 9.62, 20.64], [-16.67, 0.3, 20.67], [-12.44, 1.33, 21.35], [-16.77, 1.83, 21.39], [-8.78, 5.72, 21.59], [-16.93, 8.88, 21.81], [-14.3, 8.28, 21.86], [-10.86, 1.34, 21.97], [-10.37, 6.28, 21.83], [-9.76, 2.83, 21.97], [-12.88, 5.58, 22.09], [-8.51, 4.14, 22.11], [-13.69, 1.61, 22.48], [-16.32, 6.57, 22.79], [-11.11, 3.85, 22.67], [-15.68, 8.18, 22.96], [-11.37, 5.54, 23.18], [-16.57, 8.97, 24.3], [-11.78, 7.36, 23.62], [-9.3, 2.28, 23.63], [-12.69, 9.66, 24.2], [-9.08, 8.31, 24.47], [-13.84, 1.21, 24.23], [-14.5, 7.45, 24.23], [-14.74, 4.09, 25.03], [-9.92, 5.7, 24.3], [-12.46, 5.13, 24.57], [-12.96, 8.0, 24.69], [-12.63, 2.37, 24.83], [-16.05, 3.47, 25.92], [-12.99, 3.91, 25.64], [-0.13, 4.76, 26.39], [-7.98, 9.42, 25.41], [-15.41, 3.13, 27.53], [-11.92, 2.4, 28.17], [-10.4, 4.79, 27.63], [-9.47, 10.86, 27.78], [-10.02, 7.09, 25.48], [-12.88, 7.95, 26.34], [-6.41, 7.56, 28.03], [-13.12, 5.85, 28.18], [-14.13, 9.64, 28.22], [-10.46, 8.51, 28.12], [-9.75, 1.24, 25.94], [-12.62, 8.0, 38.71], [-14.64, 7.3, 38.0], [-14.24, 9.4, 36.13], [-12.62, 8.0, 34.92], [-14.62, 7.36, 33.47], [-14.22, 9.47, 31.95], [-12.59, 8.04, 30.32], [-14.53, 7.45, 28.83], [-10.2, 0.99, 38.71], [-12.22, 0.29, 38.0], [-11.82, 2.39, 36.13], [-10.2, 0.99, 34.92], [-12.19, 0.31, 33.46], [-11.88, 2.4, 31.94], [-10.47, 0.97, 30.6], [-11.92, 0.26, 28.73], [-11.41, 4.49, 38.71], [-13.43, 3.79, 38.0], [-13.03, 5.9, 36.13], [-11.41, 4.49, 34.92], [-13.4, 3.82, 33.51], [-13.05, 5.93, 31.99], [-11.45, 4.49, 30.44], [-13.4, 3.82, 29.04], [-6.56, 0.29, 38.71], [-8.59, 9.4, 38.0], [-8.19, 1.69, 36.13], [-6.57, 0.28, 34.92], [-8.58, 9.31, 33.48], [-8.29, 1.58, 31.92], [-7.19, 0.04, 30.61], [-8.21, 8.88, 28.66], [-7.77, 3.79, 38.71], [-9.8, 3.09, 38.0], [-9.4, 5.19, 36.13], [-7.78, 3.79, 34.92], [-9.82, 3.07, 33.48], [-9.42, 5.14, 31.89], [-8.14, 3.52, 30.65], [-9.71, 3.11, 28.76], [-8.98, 7.3, 38.71], [-11.01, 6.6, 38.0], [-10.61, 8.7, 36.13], [-8.99, 7.3, 34.92], [-10.98, 6.6, 33.44], [-10.66, 8.65, 31.89], [-9.12, 7.26, 30.54], [-10.98, 6.49, 28.84], [-2.93, 9.4, 38.71], [-4.95, 8.7, 38.0], [-4.55, 0.99, 36.13], [-2.93, 9.4, 34.92], [-4.96, 8.72, 33.43], [-4.57, 0.93, 31.9], [-2.45, 9.26, 30.76], [-4.74, 9.27, 27.65], [-4.14, 3.09, 38.71], [-6.16, 2.39, 38.0], [-5.76, 4.49, 36.13], [-4.15, 3.09, 34.92], [-6.16, 2.36, 33.43], [-5.8, 4.44, 31.87], [-4.07, 3.32, 30.61], [-6.21, 2.43, 28.89], [-5.35, 6.6, 38.71], [-7.37, 5.9, 38.0], [-6.97, 8.0, 36.13], [-5.36, 6.6, 34.92], [-7.41, 5.86, 33.42], [-6.98, 7.89, 31.83], [-5.17, 6.5, 31.11], [-6.86, 5.52, 26.87], [-16.25, 8.7, 38.71], [-1.32, 8.0, 38.0], [-0.92, 0.29, 36.13], [-16.26, 8.7, 34.92], [-1.28, 7.99, 33.52], [-0.82, 0.44, 31.97], [-16.15, 8.84, 30.34], [-1.35, 8.12, 28.86], [-0.51, 2.39, 38.71], [-2.53, 1.69, 38.0], [-2.13, 3.79, 36.13], [-0.51, 2.39, 34.92], [-2.64, 1.66, 33.48], [-2.06, 3.81, 32.03], [-0.45, 2.49, 30.41], [-2.63, 1.88, 29.12], [-1.72, 5.9, 38.71], [-3.74, 5.19, 38.0], [-3.34, 7.3, 36.13], [-1.72, 5.9, 34.92], [-3.78, 5.13, 33.54], [-3.22, 7.38, 31.93], [-1.66, 6.01, 30.45], [-3.91, 5.37, 29.02], [-13.83, 1.69, 38.71], [-15.85, 0.99, 38.0], [-15.45, 3.09, 36.13], [-13.83, 1.69, 34.92], [-15.78, 0.98, 33.53], [-15.45, 3.17, 31.99], [-13.89, 1.76, 30.48], [-15.79, 1.09, 29.01], [-15.04, 5.19, 38.71], [-0.11, 4.49, 38.0], [0.29, 6.6, 36.13], [-15.04, 5.19, 34.92], [-0.11, 4.61, 33.5], [0.37, 6.67, 31.97], [-15.02, 5.25, 30.44], [-0.13, 4.61, 29.06]], "largest_force_eV_per_A": 0.416}, "notes_on_the_results": {"warnings": ["As₂O₅'s bare levels, and so the dipole, are those of its partly filled plane, and may be far from a real surface's. So may the line-up, where the crystals hardly bond.", "The Fermi level has reached r²SCAN's own conduction band, whose carriers hold it back, so the barriers are less sure. The edges are read just behind the relaxed atoms.", "A negative barrier's size isn't reliable, since the edges were corrected after the charge had settled, and the k-mesh misses the band's extremum. It means that there is little or no barrier, and that the other is about the gap.", "The joined cell has rearranged, moving an atom of O in As₂O₅ by 4.1 Å and an atom of Th in ThN by 2.3 Å, and another search could end elsewhere.", "The crystals have begun to react or mix, and the values include that. These atoms have lost at least half of their shortest bonds to their own crystal, and are bonded to the other: 22 O of As₂O₅ (from As to Th), 5 As of As₂O₅ (from O to Th) and 2 Th of ThN (from N to O).", "In the joined cell, through much of the slab of ThN, some distances between neighbours have changed by about 0.3 Å beyond any strain, so it may no longer have the structure that is named.", "Relaxation hadn't settled in the joined cell (0.42 eV/Å)."]}, "run_times": ["structure search with the learned potential PET-MAD and D3 (392 atoms): 2,156 s on 16 vCPUs (Intel Xeon).", "r²SCAN+rVV10 potentials and edges of a bulk crystal in our DFT code (28 atoms): 23 s on 16 vCPUs (Intel Xeon).", "HSE06 band edges of a bulk crystal in our DFT code (28 atoms): 14 s on 60 vCPUs (AMD EPYC).", "r²SCAN+rVV10 relaxation of a slab in our DFT code, 5 runs (112 to 392 atoms): 327 to 4,147 s each on 16 vCPUs (Intel Xeon).", "r²SCAN+rVV10 single point of a slab in our DFT code (392 atoms): 523 s on 60 vCPUs (AMD EPYC).", "r²SCAN+rVV10 single point of a slab in our DFT code, 2 runs (112 to 280 atoms): 175 to 990 s each on 16 vCPUs (Intel Xeon)."]}